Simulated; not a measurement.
{"subject": "Diffusion of O along the (11-21)[1-100] symmetric tilt boundary of Ti (hcp)", "series": ["Solutes and the host's own atoms diffusing along the (11-21)[1-100] symmetric tilt boundary of Ti (hcp), in which the moving element changes", "Diffusion of O along grain boundaries of Ti (hcp), in which the boundary changes", "Diffusion of O along the (11-21)[1-100] symmetric tilt boundary of metals, in which the host changes"], "method": "Plane-wave PAW r²SCAN, at a cutoff of 540 eV, with no spin–orbit coupling, zero-point energy, tunnelling or entropy. The periodic cell has 108 sites and one defect, 9.0 Å from its images. Its size is fixed, as are the atoms at its second boundary, 12.5 Å away. The perfect crystal's cell has 96 sites, and meshes that are about as dense. A learned potential proposed the defect's forms and the hops between them, some of several atoms at once, within about 4.5 Å of the boundary. An optimiser of ours then relaxed on r²SCAN's forces the forms that might be lowest, and the forms and saddles of the lowest routes, aiming at 0.03 eV/Å, on 6 k-points and with a Gaussian smearing of 0.25 eV. Those runs had no spin. Hops in which atoms pass from site to site in a ring round the cell were left out. Each relaxed hop was traced from end to end, in steps that move no atom by more than about 1 Å, so a short one may have no points but its ends and its top. No frequencies were calculated. Each energy is a single point on 33 k-points, with a search for lower electronic states, extrapolated from a smearing of 0.15 eV. There the program solves a few k-points and interpolates to the rest, and the search's trials take a coarser mesh. The other methods are such single points on r²SCAN's deciding structures, on 33 k-points, scaled to their own volume of Ti: PBEsol (510 eV, lengths × 0.9884) and RPBE (510 eV, lengths × 1.0113). Lengths, charges and moments are r²SCAN's. A route is a chain of hops that carries O on without end, at least partly along the named direction, and its migration barrier is its highest point over that defect's lowest form. Each activation energy counts from the lowest state in its own cell, so where the boundary binds the mover it can have a higher one than the crystal and still carry more. An activation energy adds the cost of forming that defect from the lowest state of O in the same cell, with the host's atoms taken from or given to the perfect crystal. O was made to travel only as an interstitial.", "known_errors": "In random cases without a gap, a second search, twice as hard and on another potential, changed the easiest direction's value by 0.03 eV on average (2% of the mean value), and by over 0.1 eV in 4 of 32, and the other direction's by 0.02 eV on average (1% of the mean value), and by over 0.1 eV in 3 of 32. In tests, mostly of metals' grain boundaries, a new search in a cell of about twice the area changed the easiest direction's value by 0.15 eV on average (8% of the mean value), and by over 0.1 eV in 7 of 12, and the other direction's by 0.13 eV on average (6% of the mean value), and by over 0.1 eV in 3 of 11. One ordered boundary or interface at 0 K isn't a real one, which is more disordered and has many routes.", "lab_check": "This sort missed its lab check, of activation energies in metals. Differences between guests in one metal were off by 0.41 eV, or 148% of their measured size. Differences between metals' self-diffusion were off by 0.50 eV, or 54% of their measured size. Most guests' measurements are of the triple product, which includes segregation, and were compared with the route's top over the guest in the perfect crystal. The median of three of our higher-energy boundaries stood for a polycrystal. Each was taken in its easiest direction, though a real polycrystal needs the harder ones too.", "clean_boundary": {"method": "r²SCAN", "crystal": "hcp", "disorientation_deg": 35.11, "energy_J_m2": 0.288, "excess_volume_A": -0.05, "work_of_separation_J_m2": 3.92, "roomiest_hole_radius_A": 2.02, "roomiest_hole_radius_in_the_bulk_A": 2.05, "repeat_in_coincidence_cells": 1, "found_by": "A search of 12,487 trials on interatomic potentials, ranked by the learned PET-MAD, varied the grains' slide, the boundary's number of atoms and its repeat, at the crystal's composition. r²SCAN relaxed the lowest candidates, and this is the lowest of those that ended soundly, or the simplest that ties with it."}, "in_the_perfect_crystal": [{"defect": "O on a site", "searched": {"PET-MAD": {"starts": 5, "forms": 1}, "r²SCAN": {"forms": 1}}, "forms": [{"form": "A", "O": {"neighbours_A": {"Ti": [2.03, 2.03, 2.04, 2.04, 2.04]}, "next_atom_beyond_those_A": 3.56, "Voronoi_volume_A3": 12.3, "from_the_nearest_Ti_site_A": 2.0}, "over_the_lowest_form_eV": {"r²SCAN": 0.0}}], "lowest_form_over_the_lowest_state_of_O_here_eV": {"r²SCAN": 2.37, "PBEsol": 2.24, "RPBE": 2.03}}, {"defect": "O as an interstitial", "searched": {"PET-MAD": {"starts": 23, "forms": 3, "paths": 29}, "r²SCAN": {"forms": 2, "paths": 1, "further_tops_looked_at": 1}}, "forms": [{"form": "A", "O": {"neighbours_A": {"Ti": [2.07, 2.07, 2.07, 2.07, 2.07, 2.07]}, "next_atom_beyond_those_A": 3.61, "Voronoi_volume_A3": 8.9}, "over_the_lowest_form_eV": {"r²SCAN": 0.0}}, {"form": "B", "O": {"neighbours_A": {"Ti": [1.91, 1.91, 1.91, 2.19, 2.19]}, "next_atom_beyond_those_A": 3.4, "Voronoi_volume_A3": 10.2}, "over_the_lowest_form_eV": {"r²SCAN": 1.28}}], "lowest_form_over_the_lowest_state_of_O_here_eV": {"r²SCAN": 0.0, "PBEsol": 0.0, "RPBE": 0.0}, "main_hops": [{"hop": 1, "between_forms": ["B", "A"], "atoms_that_move_A": [["O", 2.05]], "O_at_the_top": {"neighbours_A": {"Ti": [1.89, 1.89, 1.93]}, "next_atom_beyond_those_A": 2.45, "Voronoi_volume_A3": 11.1}, "top_over_its_two_ends_eV": {"r²SCAN": [0.98, 2.26]}, "top_over_the_lowest_form_eV": {"r²SCAN": 2.26}}], "lowest_route_in_any_direction": {"hops_in_a_repeat": 2, "repeat_A": 2.93, "highest_hop": 1, "migration_barrier_eV": {"r²SCAN": 2.26, "PBEsol": 2.2, "RPBE": 1.93}}}], "at_the_boundary": [{"defect": "O on a site", "searched": {"PET-OMAD": {"starts": 23, "forms": 4}, "r²SCAN": {"forms": 2}}, "forms": [{"form": "A", "O": {"height_A": 0.61, "neighbours_A": {"Ti": [1.99, 2.02, 2.03, 2.08, 2.13]}, "next_atom_beyond_those_A": 3.37, "Voronoi_volume_A3": 11.7, "from_the_nearest_Ti_site_A": 1.46, "moment_muB": 0.01}, "host_atoms_well_off_their_sites": 1, "over_the_lowest_form_eV": {"r²SCAN": 0.0}}, {"form": "B", "O": {"height_A": 1.96, "neighbours_A": {"Ti": [2.02, 2.04, 2.11, 2.13, 2.15, 2.19]}, "next_atom_beyond_those_A": 3.45, "Voronoi_volume_A3": 9.6, "from_the_nearest_Ti_site_A": 1.39, "moment_muB": -0.01}, "host_atoms_well_off_their_sites": 1, "over_the_lowest_form_eV": {"r²SCAN": 0.04}}], "lowest_form_over_the_lowest_state_of_O_here_eV": {"r²SCAN": 2.3, "PBEsol": 2.15, "RPBE": 1.98}}, {"defect": "O as an interstitial", "searched": {"PET-OMAD": {"starts": 79, "forms": 15, "paths": 616}, "r²SCAN": {"forms": 15, "paths": 9, "further_tops_looked_at": 28}}, "forms": [{"form": "A", "O": {"height_A": 2.06, "neighbours_A": {"Ti": [2.03, 2.05, 2.06, 2.08, 2.11, 2.11]}, "next_atom_beyond_those_A": 3.52, "Voronoi_volume_A3": 8.9}, "over_the_lowest_form_eV": {"r²SCAN": 0.0}}, {"form": "B", "O": {"height_A": 4.16, "neighbours_A": {"Ti": [2.03, 2.06, 2.07, 2.08, 2.09, 2.09]}, "next_atom_beyond_those_A": 3.53, "Voronoi_volume_A3": 8.9}, "over_the_lowest_form_eV": {"r²SCAN": 0.01}}, {"form": "C", "O": {"height_A": 2.75, "neighbours_A": {"Ti": [2.06, 2.06, 2.07, 2.08, 2.08, 2.08]}, "next_atom_beyond_those_A": 3.55, "Voronoi_volume_A3": 8.9}, "over_the_lowest_form_eV": {"r²SCAN": 0.01}}, {"form": "D", "O": {"height_A": 1.39, "neighbours_A": {"Ti": [2.05, 2.05, 2.07, 2.08, 2.09, 2.1]}, "next_atom_beyond_those_A": 3.5, "Voronoi_volume_A3": 9.0}, "over_the_lowest_form_eV": {"r²SCAN": 0.08}}, {"form": "E", "O": {"height_A": 0.71, "neighbours_A": {"Ti": [2.04, 2.06, 2.06, 2.07, 2.12, 2.13]}, "next_atom_beyond_those_A": 3.42, "Voronoi_volume_A3": 9.1}, "over_the_lowest_form_eV": {"r²SCAN": 0.23}}, {"form": "F", "O": {"height_A": 1.34, "neighbours_A": {"Ti": [1.96, 2.0, 2.1, 2.11, 2.2, 2.33]}, "next_atom_beyond_those_A": 3.44, "Voronoi_volume_A3": 9.6}, "over_the_lowest_form_eV": {"r²SCAN": 0.87}}, {"form": "G", "O": {"height_A": 2.34, "neighbours_A": {"Ti": [1.95, 1.97, 2.0, 2.11, 2.15]}, "next_atom_beyond_those_A": 3.04, "Voronoi_volume_A3": 10.2}, "over_the_lowest_form_eV": {"r²SCAN": 0.97}}], "lowest_form_over_the_lowest_state_of_O_here_eV": {"r²SCAN": 0.0, "PBEsol": 0.0, "RPBE": 0.0}, "main_hops": [{"hop": 1, "between_forms": ["F", "E"], "atoms_that_move_A": [["O", 1.72]], "O_at_the_top": {"height_A": 0.94, "neighbours_A": {"Ti": [1.94, 1.96, 2.1, 2.16, 2.36]}, "next_atom_beyond_those_A": 2.77, "Voronoi_volume_A3": 10.5}, "top_over_its_two_ends_eV": {"r²SCAN": [0.41, 1.05]}, "top_over_the_lowest_form_eV": {"r²SCAN": 1.28}}, {"hop": 2, "between_forms": ["D", "F"], "atoms_that_move_A": [["O", 2.2]], "O_at_the_top": {"height_A": 1.55, "neighbours_A": {"Ti": [1.97, 1.97, 2.13, 2.18]}, "next_atom_beyond_those_A": 2.41, "Voronoi_volume_A3": 10.3}, "top_over_its_two_ends_eV": {"r²SCAN": [1.34, 0.54]}, "top_over_the_lowest_form_eV": {"r²SCAN": 1.41}}, {"hop": 3, "between_forms": ["D", "G"], "atoms_that_move_A": [["O", 1.92]], "O_at_the_top": {"height_A": 1.62, "neighbours_A": {"Ti": [1.94, 1.97, 2.08, 2.12]}, "next_atom_beyond_those_A": 2.53, "Voronoi_volume_A3": 10.6}, "top_over_its_two_ends_eV": {"r²SCAN": [1.36, 0.47]}, "top_over_the_lowest_form_eV": {"r²SCAN": 1.44}}, {"hop": 4, "between_forms": ["E", "G"], "atoms_that_move_A": [["O", 2.01]], "O_at_the_top": {"height_A": 1.41, "neighbours_A": {"Ti": [1.97, 2.0, 2.01, 2.02]}, "next_atom_beyond_those_A": 2.56, "Voronoi_volume_A3": 10.6}, "top_over_its_two_ends_eV": {"r²SCAN": [1.52, 0.78]}, "top_over_the_lowest_form_eV": {"r²SCAN": 1.76}}], "lowest_route_along_[1-100]": {"hops_in_a_repeat": 4, "repeat_A": {"[1-100]": 2.54, "[11-2-6]": 4.86}, "highest_hop": 4, "migration_barrier_eV": {"r²SCAN": 1.76, "PBEsol": 1.93, "RPBE": 2.14}}, "lowest_route_along_[11-2-6]": {"hops_in_a_repeat": 4, "repeat_A": {"[1-100]": 2.54, "[11-2-6]": 4.86}, "highest_hop": 4, "migration_barrier_eV": {"r²SCAN": 1.76, "PBEsol": 1.93, "RPBE": 2.14}}}], "result": {"in the perfect crystal": {"carried_in_r²SCAN_by": "O as an interstitial", "activation_energy_eV": {"r²SCAN": 2.26, "PBEsol": 2.2, "RPBE": 1.93}}, "along [1-100]": {"carried_in_r²SCAN_by": "O as an interstitial", "activation_energy_eV": {"r²SCAN": 1.76, "PBEsol": 1.93, "RPBE": 2.14}}, "along [11-2-6]": {"carried_in_r²SCAN_by": "O as an interstitial", "activation_energy_eV": {"r²SCAN": 1.76, "PBEsol": 1.93, "RPBE": 2.14}}, "segregation_energy_eV_negative_if_bound": {"r²SCAN": 0.02, "PBEsol": -0.04, "RPBE": -0.09}, "easiest_top_over_the_lowest_state_in_the_perfect_crystal_eV": {"r²SCAN": 1.78, "PBEsol": 1.89, "RPBE": 2.05}, "easiest_direction_less_the_perfect_crystal_eV": {"r²SCAN": -0.5, "PBEsol": -0.27, "RPBE": 0.2}, "agreement": "The methods disagree on the sign. In r²SCAN and PBEsol the activation energy is lower along the boundary. In RPBE the activation energy is higher along the boundary. They span 0.70 eV, or 140% of the largest.", "with_the_segregation_energy_counted": {"about": "That difference plus the segregation energy is the change in the activation energy of the flux of O, while it's dilute and in equilibrium with the perfect crystal. A strongly bound one soon fills its sites, and then gains less.", "easiest_direction_less_the_perfect_crystal_eV": {"r²SCAN": -0.48, "PBEsol": -0.31, "RPBE": 0.12}, "agreement": "The methods disagree on the sign. In r²SCAN and PBEsol that flux has a lower activation energy along the boundary. In RPBE that flux has a higher activation energy along the boundary. They span 0.60 eV, or 125% of the largest."}, "log10_rates": {"about": "The common logarithm of (kT/h) exp(−E/kT), per second, with that activation energy as E. The prefactor is assumed, and entropies and correlation are left out, so it may be off by a few powers of ten.", "at_100_C": {"easiest direction": {"r²SCAN": -10.9, "PBEsol": -13.2, "RPBE": -16.0, "spread": 5.1}, "perfect crystal": {"r²SCAN": -17.6, "PBEsol": -16.8, "RPBE": -13.2, "spread": 4.4}}, "at_400_C": {"easiest direction": {"r²SCAN": -0.0, "PBEsol": -1.3, "RPBE": -2.9, "spread": 2.9}, "perfect crystal": {"r²SCAN": -3.8, "PBEsol": -3.3, "RPBE": -1.3, "spread": 2.5}}}}, "structures": {"of": "O as an interstitial, at the boundary, relaxed in r²SCAN", "cell_A": [[7.6272, 4.865, 0.0], [-7.6272, 4.865, 0.0], [0.0, 0.0, 25.0954]], "boundary_at_z_A": 12.55, "symbols": "Ti Ti Ti Ti Ti Ti Ti Ti Ti Ti Ti Ti Ti Ti Ti Ti Ti Ti Ti Ti Ti Ti Ti Ti Ti Ti Ti Ti Ti Ti Ti Ti Ti Ti Ti Ti Ti Ti Ti Ti Ti Ti Ti Ti Ti Ti Ti Ti Ti Ti Ti Ti Ti Ti Ti Ti Ti Ti Ti Ti Ti Ti Ti Ti Ti Ti Ti Ti Ti Ti Ti Ti Ti Ti Ti Ti Ti Ti Ti Ti Ti Ti Ti Ti Ti Ti Ti Ti Ti Ti Ti Ti Ti Ti Ti Ti Ti Ti Ti Ti Ti Ti Ti Ti Ti Ti Ti Ti O", "lowest_form_A": [[-0.02, 5.19, 0.19], [1.24, 7.77, 0.94], [2.88, 5.69, 1.79], [1.61, 8.12, 23.3], [2.52, 5.34, 24.16], [3.79, 7.63, 24.91], [2.52, 0.33, 0.19], [3.79, 2.9, 0.94], [5.42, 0.82, 1.79], [4.15, 3.25, 23.3], [5.06, 0.47, 24.16], [6.34, 2.76, 24.91], [5.07, 5.19, 0.19], [6.33, 7.77, 0.94], [7.97, 5.69, 1.79], [6.7, 8.12, 23.3], [7.6, 5.34, 24.16], [8.88, 7.63, 24.91], [3.49, 8.59, 2.44], [0.15, 6.41, 3.16], [1.11, 8.98, 3.92], [2.72, 6.74, 4.47], [3.63, 9.36, 5.19], [0.24, 7.16, 5.94], [-1.54, 5.03, 6.62], [2.71, 7.69, 7.33], [1.07, 5.44, 8.07], [0.16, 8.09, 8.65], [-1.47, 5.83, 9.39], [2.81, 8.47, 10.11], [0.96, 6.4, 10.76], [0.01, 9.13, 11.61], [-1.29, 6.86, 12.33], [2.54, 9.33, 12.74], [1.3, 6.76, 13.5], [-0.35, 8.85, 14.33], [-1.0, 5.97, 14.99], [2.37, 8.17, 15.72], [1.42, 5.58, 16.43], [-0.19, 7.84, 17.01], [-1.1, 5.22, 17.75], [2.26, 7.42, 18.48], [4.07, 9.54, 19.16], [-0.18, 6.88, 19.91], [1.45, 9.13, 20.63], [2.39, 6.52, 21.18], [3.97, 8.81, 21.94], [-0.31, 6.14, 22.66], [6.04, 3.73, 2.44], [2.69, 1.54, 3.16], [3.66, 4.11, 3.91], [5.26, 1.87, 4.47], [6.18, 4.49, 5.19], [2.79, 2.31, 5.93], [1.02, 0.17, 6.64], [5.25, 2.84, 7.33], [3.61, 0.57, 8.05], [2.71, 3.25, 8.69], [1.09, 0.92, 9.5], [5.35, 3.64, 10.1], [3.58, 1.5, 10.79], [2.57, 4.31, 11.53], [1.24, 1.97, 12.34], [5.06, 4.44, 12.77], [3.83, 1.88, 13.53], [2.19, 3.97, 14.29], [1.55, 1.1, 14.99], [4.9, 3.3, 15.72], [3.96, 0.72, 16.46], [2.35, 2.97, 17.0], [1.43, 0.36, 17.75], [4.81, 2.56, 18.48], [6.61, 4.67, 19.16], [2.37, 2.02, 19.9], [3.99, 4.27, 20.63], [4.93, 1.65, 21.18], [6.51, 3.95, 21.94], [2.23, 1.28, 22.66], [8.58, 8.59, 2.44], [5.24, 6.4, 3.16], [6.2, 8.98, 3.92], [7.8, 6.74, 4.48], [8.72, 9.37, 5.18], [5.32, 7.16, 5.94], [3.55, 5.03, 6.62], [7.8, 7.71, 7.32], [6.18, 5.46, 8.06], [5.24, 8.1, 8.67], [3.66, 5.82, 9.38], [7.82, 8.53, 10.1], [6.05, 6.38, 10.78], [5.15, 9.14, 11.59], [3.81, 6.87, 12.33], [7.63, 9.35, 12.78], [6.35, 6.76, 13.52], [4.72, 8.85, 14.33], [4.08, 5.97, 14.99], [7.45, 8.16, 15.71], [6.5, 5.59, 16.46], [4.9, 7.84, 17.01], [3.98, 5.23, 17.76], [7.35, 7.43, 18.48], [9.15, 9.54, 19.16], [4.91, 6.88, 19.91], [6.53, 9.13, 20.63], [7.47, 6.52, 21.18], [9.05, 8.81, 21.94], [4.77, 6.14, 22.66], [1.89, 2.6, 10.49]], "top_of_the_easiest_route_A": [[-0.02, 5.19, 0.19], [1.24, 7.77, 0.94], [2.88, 5.69, 1.79], [1.61, 8.12, 23.3], [2.52, 5.34, 24.16], [3.79, 7.63, 24.91], [2.52, 0.33, 0.19], [3.79, 2.9, 0.94], [5.42, 0.82, 1.79], [4.15, 3.25, 23.3], [5.06, 0.47, 24.16], [6.34, 2.76, 24.91], [5.07, 5.19, 0.19], [6.33, 7.77, 0.94], [7.97, 5.69, 1.79], [6.7, 8.12, 23.3], [7.6, 5.34, 24.16], [8.88, 7.63, 24.91], [3.38, 8.72, 2.45], [0.02, 6.58, 3.19], [1.13, 9.1, 4.07], [2.55, 6.75, 4.31], [3.67, 9.27, 5.16], [0.31, 7.05, 5.9], [-1.87, 5.4, 6.64], [2.39, 8.09, 7.39], [1.02, 5.71, 8.33], [-0.15, 8.19, 8.37], [-1.54, 5.8, 9.36], [2.71, 8.52, 10.09], [0.46, 7.0, 10.8], [-0.34, 9.68, 11.59], [-1.65, 7.31, 12.56], [2.17, 9.75, 12.61], [0.87, 7.22, 13.51], [-0.78, 9.39, 14.3], [-1.15, 6.11, 15.03], [2.22, 8.29, 15.74], [1.06, 5.81, 16.68], [-0.32, 8.19, 16.81], [-1.47, 5.68, 17.72], [1.92, 7.85, 18.45], [4.07, 9.53, 19.2], [-0.18, 6.88, 19.94], [1.26, 9.21, 20.79], [2.37, 6.69, 21.02], [3.82, 9.02, 21.91], [-0.45, 6.31, 22.64], [5.92, 3.86, 2.45], [2.56, 1.71, 3.18], [3.67, 4.24, 4.08], [5.09, 1.89, 4.3], [6.21, 4.41, 5.15], [2.84, 2.18, 5.88], [0.67, 0.54, 6.64], [4.92, 3.24, 7.36], [3.54, 0.87, 8.3], [2.31, 3.3, 8.33], [0.96, 0.93, 9.33], [5.41, 3.61, 10.01], [2.98, 2.09, 10.76], [2.06, 4.75, 11.66], [0.85, 2.44, 12.54], [4.73, 4.97, 12.56], [3.38, 2.37, 13.56], [1.71, 4.53, 14.32], [1.39, 1.24, 15.03], [4.76, 3.45, 15.72], [3.6, 0.94, 16.67], [2.22, 3.31, 16.81], [1.08, 0.8, 17.72], [4.46, 2.99, 18.44], [6.62, 4.66, 19.2], [2.36, 2.01, 19.93], [3.8, 4.34, 20.78], [4.92, 1.83, 21.02], [6.37, 4.16, 21.91], [2.1, 1.44, 22.64], [8.47, 8.73, 2.46], [5.11, 6.58, 3.18], [6.22, 9.1, 4.08], [7.63, 6.76, 4.3], [8.76, 9.27, 5.17], [5.38, 7.06, 5.9], [3.22, 5.41, 6.68], [7.43, 8.1, 7.37], [6.07, 5.74, 8.31], [4.89, 8.2, 8.43], [3.55, 5.82, 9.46], [7.8, 8.48, 10.07], [5.64, 7.04, 10.82], [4.67, 9.72, 11.59], [3.45, 7.31, 12.5], [7.18, 9.74, 12.6], [5.95, 7.26, 13.57], [4.29, 9.42, 14.31], [3.93, 6.11, 15.02], [7.3, 8.31, 15.76], [6.14, 5.81, 16.66], [4.76, 8.18, 16.81], [3.62, 5.67, 17.71], [7.0, 7.85, 18.45], [9.16, 9.53, 19.19], [4.9, 6.87, 19.93], [6.34, 9.21, 20.79], [7.46, 6.69, 21.02], [8.91, 9.02, 21.91], [4.64, 6.31, 22.64], [3.81, 3.9, 11.14]]}, "run_times": ["search for forms and paths on the learned potential PET-OMAD, 15 runs (108 to 109 atoms): 2 to 1,574 s each on 8 vCPUs (AMD EPYC, Intel Xeon).", "search for forms and paths on the learned potential PET-OMAD (109 atoms): 1,202 s on 16 vCPUs (Intel Xeon).", "force constants on the learned potential PET-OMAD, from which DFT's optimiser starts, 25 runs (108 to 109 atoms): 17 to 43 s each on 8 vCPUs (AMD EPYC, Intel Xeon).", "r²SCAN relaxations of forms, paths and saddles in the DFT code, 13 runs (96 to 109 atoms): 304 to 3,778 s each on 8 vCPUs (AMD EPYC, AMD EPYC 9755, Intel Xeon).", "r²SCAN single point, with a search for lower electronic states, in the DFT code, 5 runs (97 to 108 atoms): 507 to 4,164 s each on 16 vCPUs (AMD EPYC, Intel Xeon 6975P-C).", "PBEsol stresses of the perfect crystal, for its lattice, in the DFT code (2 atoms): 13 s on 16 vCPUs (AMD EPYC).", "PBEsol single point, with a search for lower electronic states, in the DFT code, 6 runs (108 to 109 atoms): 23 to 40 s each on one H100.", "RPBE stresses of the perfect crystal, for its lattice, in the DFT code (2 atoms): 15 s on 16 vCPUs (AMD EPYC).", "RPBE single point, with a search for lower electronic states, in the DFT code, 6 runs (108 to 109 atoms): 23 to 32 s each on one H100.", "r²SCAN relaxations of forms, paths and saddles in the DFT code, 27 runs (109 atoms): 11 to 127 s each on one H100.", "r²SCAN single point, with a search for lower electronic states, in the DFT code, 14 runs (96 to 109 atoms): 46 to 73 s each on one H100.", "search for forms and paths on the learned potential PET-MAD, 6 runs (96 to 97 atoms): 3 to 635 s each on 8 vCPUs (AMD EPYC, Intel Xeon).", "PBEsol single point, with a search for lower electronic states, in the DFT code, 4 runs (96 to 97 atoms): 466 to 840 s each on 8 vCPUs (AMD EPYC, AMD EPYC 9755, Intel Xeon).", "RPBE single point, with a search for lower electronic states, in the DFT code, 4 runs (96 to 97 atoms): 523 to 822 s each on 8 vCPUs (AMD EPYC, AMD EPYC 9755)."]}